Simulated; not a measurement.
{"formula": "Ta7Mn6", "space_group": "R-3m", "property": "plasma frequency and Fermi velocity", "method": {"name": "r²SCAN", "program": "The DFT code and BoltzTraP2 26.3.1", "known_error": "In our tests on 28 metals, its plasma frequencies missed the measured ones by 13% in the median and were mostly too high, most of all in the magnets Fe and FeSn, at 1.7 and 2.6 times the measured."}, "notes": ["BoltzTraP2 interpolated the bands from 2900 irreducible k-points. The sums over the Fermi surface are at 300 K, without spin–orbit coupling, averaged over magnetic domains. The plasma frequency is Drude's, unscreened. All electrons are taken to have one mean free path λ, which isn't calculated. Correlations that make electrons heavier are left out.", "These are the figures of the magnetic order that is given, and can change much with that order.", "The remaining notes are on the crystal's structure and ground state.", "r²SCAN can give a metal moments that are too large, or that the real one lacks, and can choose the wrong order."], "caution": "The crystal's structure or ground state is in some doubt; see the notes after the results.", "structure": {"cell": {"a": 4.998, "c": 27.702}, "sites": [["Ta", "3a", 0, 0, 0], ["Ta", "6c", 0, 0, 0.1632], ["Ta", "6c", 0, 0, 0.3522], ["Ta", "6c", 0, 0, 0.4535], ["Mn", "18h", 0.1626, 0.8374, 0.7438]], "relaxed_in": "r²SCAN", "starting_structure": "a guess, made by putting other elements into another crystal's structure, and relaxing or resizing it with learned potentials"}, "values": {"plasma_frequency_eV": 1.71, "rms_fermi_velocity_1e5_m_per_s": 1.43, "resistivity_times_mean_free_path_1e-16_ohm_m2": 26.8, "lowest_plasma_frequency_eV": 1.67, "highest_plasma_frequency_eV": 1.78, "resistivity_times_mean_free_path_along_best_axis_1e-16_ohm_m2": 25.8, "resistivity_times_mean_free_path_along_worst_axis_1e-16_ohm_m2": 27.3}, "ground_state": {"method": "r²SCAN", "program": "dft", "energy_above_hull_meV_per_atom": 47, "magnetic_order": "antiferromagnetic"}, "notes_on_the_results": {"notes": ["The plasma frequency is 1.67 eV in the ab plane and 1.78 along c, with a root mean square of 1.71. On their own k-mesh, these sums have 0.84 states per eV and atom at the Fermi level.", "The resistivity times λ is 27.3 × 10⁻¹⁶ Ω m² in the ab plane and 25.8 along c, with a harmonic mean of 26.8.", "The remaining notes are on the crystal's structure and ground state.", "In its magnetic order, a distortion strains the crystal by up to 0.8% and shifts atoms by up to 0.04 Å, which is averaged out in the structure that is given."]}, "run_times": {"this_property": ["r²SCAN single point with band energies, 27 runs (26 atoms, 256 k-points, spin-polarised): from 81 s (bands at 160 k-points) to 7.2 min (bands at 274 k-points) on 16 vCPUs, summing to 1.7 h.", "BoltzTraP2, band interpolation and Boltzmann transport, 5 runs (26 atoms): from 5 s (28 bands, 396 irreducible k-points) to 53 s (28 bands, 2,900 irreducible k-points) on 4 vCPUs, summing to 81 s.", "Together these used 28 vCPU-hours."]}}